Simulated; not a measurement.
{"series": "Reactions with GeH3 in the gas: abstraction, at a precursor's Cl", "what_changes": "the precursor, which may be a fragment of one or the product of its earlier exchanges, and may never have been made", "about": "These values are gathered from the members' own records, and the series may have further members that aren't given here. A pair of members is compared in the methods that have both. The methods disagree on it if two put it in opposite orders, each by more than any stated margin, and it's otherwise too close to tell if one is within that margin. Signs are counted likewise. A percentage is null where the mean size is within the margin. Agreement between methods doesn't show that they're right.", "quantities": [{"quantity": "the reaction's enthalpy at 298 K, in kJ/mol", "methods_and_checks": ["Single points in def2-TZVPD in PySCF, on ωB97X-D3(BJ) structures (or in a few cases ωB97X-V's) that the learned potential OrbMol-v2 proposed, with harmonic thermal terms. Each is one reaction of free molecules in the gas, which was listed by rule, and the pair may react faster in another way. Against measurements on small molecules, ωB97M-V missed three of our five marks. Its reaction enthalpies are off by 7 kJ/mol on average (8%) in 27 cases with no transition metal, which passed, and by 20 (24%) in 14 with one, which missed. Its 16 rates of abstraction are off threefold on average, which passed. Its 12 other rates are off twentyfold, and their changes between like cases by 106%, which missed. The worst are its only two of transition metals: Ti(NMe2)4 with NH3 is ten million times too slow, for no known reason, and Fe(CO)4 with H2, which changes spin, 20,000 times too fast. Its 20 activation energies are off by 7 kJ/mol (42%), which missed. In that order CCSD(T), which lacks that Ti case, is off by 6%, 16%, elevenfold, eightfold and 21%. Four more cases have no calculated rate. Nearly all the rates are of silanes and germanes, and none is of Mo, W, Ru, Rh or Ir, nor of an exchange between centres, a silylation, an addition to an oxo or a transfer of O."], "members": [{"member": "Al(CH3)2Cl + GeH3 → Al(CH3)2 + GeH3Cl", "ωB97M-V": 115.7, "PW6B95-D3(BJ)": 101.2, "PBE0-D3(BJ)": 97.9, "r²SCAN-D4": 105.4}, {"member": "AlCl3 + GeH3 → AlCl2 + GeH3Cl", "ωB97M-V": 81.3, "PW6B95-D3(BJ)": 67.3, "PBE0-D3(BJ)": 65.5, "r²SCAN-D4": 73.0}, {"member": "BCl3 + GeH3 → BCl2 + GeH3Cl", "ωB97M-V": 96.9, "PW6B95-D3(BJ)": 84.9, "PBE0-D3(BJ)": 85.3, "r²SCAN-D4": 80.8}, {"member": "CuCl + GeH3 → Cu + GeH3Cl", "note": "Its own record has doubts.", "ωB97M-V": -37.3, "PW6B95-D3(BJ)": -53.5, "PBE0-D3(BJ)": -52.4, "r²SCAN-D4": -37.4}, {"member": "GeCl2 + GeH3 → GeCl + GeH3Cl", "ωB97M-V": -2.4, "PW6B95-D3(BJ)": 0.9, "PBE0-D3(BJ)": 0.6, "r²SCAN-D4": 7.8}, {"member": "GeCl4 + GeH3 → GeCl3 + GeH3Cl", "ωB97M-V": -27.2, "PW6B95-D3(BJ)": -36.3, "PBE0-D3(BJ)": -29.6, "r²SCAN-D4": -29.6}, {"member": "HfCl4 + GeH3 → HfCl3 + GeH3Cl", "note": "Its own record has doubts.", "ωB97M-V": 89.6, "PW6B95-D3(BJ)": 89.7, "PBE0-D3(BJ)": 89.3, "r²SCAN-D4": 96.7}, {"member": "InCl3 + GeH3 → InCl2 + GeH3Cl", "note": "Its own record has doubts.", "ωB97M-V": -47.7, "PW6B95-D3(BJ)": -58.7, "PBE0-D3(BJ)": -54.6, "r²SCAN-D4": -52.3}, {"member": "MoCl4 + GeH3 → MoCl3 + GeH3Cl (MoCl4 as a triplet) (MoCl3 as a quartet)", "note": "Its own record has doubts.", "ωB97M-V": -87.3, "PW6B95-D3(BJ)": -70.0, "PBE0-D3(BJ)": -70.6, "r²SCAN-D4": -50.1}, {"member": "MoCl5 + GeH3 → MoCl4 + GeH3Cl (MoCl4 as a triplet)", "ωB97M-V": -249.2, "PW6B95-D3(BJ)": -229.0, "PBE0-D3(BJ)": -226.1, "r²SCAN-D4": -199.0}, {"member": "MoO2Cl2 + GeH3 → MoO2Cl + GeH3Cl", "note": "Its own record has doubts.", "ωB97M-V": -8.3, "PW6B95-D3(BJ)": 0.7, "PBE0-D3(BJ)": 6.7, "r²SCAN-D4": 27.6}, {"member": "MoOCl4 + GeH3 → MoOCl3 + GeH3Cl", "ωB97M-V": -229.3, "PW6B95-D3(BJ)": -209.5, "PBE0-D3(BJ)": -203.6, "r²SCAN-D4": -169.5}, {"member": "NbCl5 + GeH3 → NbCl4 + GeH3Cl", "ωB97M-V": -144.3, "PW6B95-D3(BJ)": -127.2, "PBE0-D3(BJ)": -123.8, "r²SCAN-D4": -95.1}, {"member": "NiCl2 + GeH3 → NiCl + GeH3Cl (NiCl2 as a triplet)", "note": "Its own record has doubts.", "ωB97M-V": -61.1, "PW6B95-D3(BJ)": -57.7, "PBE0-D3(BJ)": -45.1, "r²SCAN-D4": 0.5}, {"member": "PtCl2(CO)2 + GeH3 → PtCl(CO)2 + GeH3Cl", "note": "Its own record has doubts.", "ωB97M-V": -88.2, "PW6B95-D3(BJ)": -90.0, "PBE0-D3(BJ)": -84.8, "r²SCAN-D4": -77.4}, {"member": "RhCl(CO)2 + GeH3 → Rh(CO)2 + GeH3Cl", "note": "Its own record has doubts.", "ωB97M-V": -56.2, "PW6B95-D3(BJ)": -57.3, "PBE0-D3(BJ)": -42.0, "r²SCAN-D4": -4.3}, {"member": "RhCl3 + GeH3 → RhCl2 + GeH3Cl (RhCl2 as a quartet)", "note": "Its own record has doubts.", "ωB97M-V": -221.5, "PW6B95-D3(BJ)": -211.5, "PBE0-D3(BJ)": -211.5, "r²SCAN-D4": -178.6}, {"member": "RuCl4 + GeH3 → RuCl3 + GeH3Cl (RuCl3 as a quartet)", "note": "Its own record has doubts.", "ωB97M-V": -178.1, "PW6B95-D3(BJ)": -163.8, "PBE0-D3(BJ)": -166.8, "r²SCAN-D4": -149.6}, {"member": "ScCl3 + GeH3 → ScCl2 + GeH3Cl", "note": "Its own record has doubts.", "ωB97M-V": 78.5, "PW6B95-D3(BJ)": 87.2, "PBE0-D3(BJ)": 93.1, "r²SCAN-D4": 109.0}, {"member": "ScCp2Cl + GeH3 → ScCp2 + GeH3Cl (Cp is cyclopentadienyl, C5H5)", "ωB97M-V": 72.5, "PW6B95-D3(BJ)": 75.7, "PBE0-D3(BJ)": 73.2, "r²SCAN-D4": 87.2}, {"member": "SiCl(CH3)3 + GeH3 → Si(CH3)3 + GeH3Cl", "ωB97M-V": 95.4, "PW6B95-D3(BJ)": 81.0, "PBE0-D3(BJ)": 79.0, "r²SCAN-D4": 81.6}, {"member": "SiCl4 + GeH3 → SiCl3 + GeH3Cl", "ωB97M-V": 56.2, "PW6B95-D3(BJ)": 41.0, "PBE0-D3(BJ)": 41.3, "r²SCAN-D4": 42.2}, {"member": "SiH2Cl2 + GeH3 → SiH2Cl + GeH3Cl", "ωB97M-V": 60.5, "PW6B95-D3(BJ)": 50.0, "PBE0-D3(BJ)": 48.1, "r²SCAN-D4": 49.9}, {"member": "SiHCl3 + GeH3 → SiHCl2 + GeH3Cl", "ωB97M-V": 60.5, "PW6B95-D3(BJ)": 47.5, "PBE0-D3(BJ)": 47.0, "r²SCAN-D4": 48.8}, {"member": "SnCl2 + GeH3 → SnCl + GeH3Cl", "note": "Its own record has doubts.", "ωB97M-V": -12.0, "PW6B95-D3(BJ)": -6.4, "PBE0-D3(BJ)": -7.7, "r²SCAN-D4": 0.0}, {"member": "SnCl4 + GeH3 → SnCl3 + GeH3Cl", "ωB97M-V": -61.2, "PW6B95-D3(BJ)": -71.8, "PBE0-D3(BJ)": -65.7, "r²SCAN-D4": -66.0}, {"member": "Ta(CH3)3Cl2 + GeH3 → Ta(CH3)3Cl + GeH3Cl", "note": "Its own record has doubts.", "ωB97M-V": 9.7, "PW6B95-D3(BJ)": 15.9, "PBE0-D3(BJ)": 15.0, "r²SCAN-D4": 29.2}, {"member": "TaCl5 + GeH3 → TaCl4 + GeH3Cl", "note": "Its own record has doubts.", "ωB97M-V": -66.6, "PW6B95-D3(BJ)": -54.9, "PBE0-D3(BJ)": -54.5, "r²SCAN-D4": -36.8}, {"member": "TiCl4 + GeH3 → TiCl3 + GeH3Cl", "ωB97M-V": -62.2, "PW6B95-D3(BJ)": -48.0, "PBE0-D3(BJ)": -40.2, "r²SCAN-D4": -1.2}, {"member": "TiCpCl3 + GeH3 → TiCpCl2 + GeH3Cl (Cp is cyclopentadienyl, C5H5)", "ωB97M-V": -82.6, "PW6B95-D3(BJ)": -68.3, "PBE0-D3(BJ)": -63.3, "r²SCAN-D4": -29.3}, {"member": "WCl5 + GeH3 → WCl4 + GeH3Cl (WCl4 as a triplet)", "note": "Its own record has doubts.", "ωB97M-V": -161.9, "PW6B95-D3(BJ)": -148.3, "PBE0-D3(BJ)": -147.5, "r²SCAN-D4": -130.2}, {"member": "WCl6 + GeH3 → WCl5 + GeH3Cl", "note": "Its own record has doubts.", "ωB97M-V": -217.0, "PW6B95-D3(BJ)": -188.4, "PBE0-D3(BJ)": -185.9, "r²SCAN-D4": -154.3}, {"member": "WO2Cl2 + GeH3 → WO2Cl + GeH3Cl", "note": "Its own record has doubts.", "ωB97M-V": 29.0, "PW6B95-D3(BJ)": 36.5, "PBE0-D3(BJ)": 39.6, "r²SCAN-D4": 52.7}, {"member": "WOCl4 + GeH3 → WOCl3 + GeH3Cl", "note": "Its own record has doubts.", "ωB97M-V": -137.9, "PW6B95-D3(BJ)": -122.9, "PBE0-D3(BJ)": -118.8, "r²SCAN-D4": -94.6}, {"member": "ZrCl4 + GeH3 → ZrCl3 + GeH3Cl", "ωB97M-V": 62.8, "PW6B95-D3(BJ)": 66.9, "PBE0-D3(BJ)": 68.3, "r²SCAN-D4": 80.5}], "agreement": {"margin": 4.0, "all methods": {"on_each_member's_sign": {"agree": 30, "disagree": 1, "too_close_to_tell": 4}, "on_each_pair's_order": {"agree": 539, "disagree": 30, "too_close_to_tell": 26}}, "PW6B95-D3(BJ) against ωB97M-V": {"on_each_member's_sign": {"agree": 33, "disagree": 0, "too_close_to_tell": 2}, "on_each_pair's_order": {"agree": 561, "disagree": 8, "too_close_to_tell": 26}, "mean_difference": 2.97, "mean_absolute_difference_as_percent_of_the_mean_size": 12.4, "mean_absolute_difference_in_changes_between_members_as_percent_of_their_mean_size": 11.9}, "PBE0-D3(BJ) against ωB97M-V": {"on_each_member's_sign": {"agree": 33, "disagree": 1, "too_close_to_tell": 1}, "on_each_pair's_order": {"agree": 562, "disagree": 13, "too_close_to_tell": 20}, "mean_difference": 5.32, "mean_absolute_difference_as_percent_of_the_mean_size": 14.3, "mean_absolute_difference_in_changes_between_members_as_percent_of_their_mean_size": 13.3}, "r²SCAN-D4 against ωB97M-V": {"on_each_member's_sign": {"agree": 30, "disagree": 1, "too_close_to_tell": 4}, "on_each_pair's_order": {"agree": 543, "disagree": 29, "too_close_to_tell": 23}, "mean_difference": 21.4, "mean_absolute_difference_as_percent_of_the_mean_size": 29.9, "mean_absolute_difference_in_changes_between_members_as_percent_of_their_mean_size": 24.8}}}, {"quantity": "the enthalpy of the fastest path's highest saddle over the free reactants at 298 K, in kJ/mol", "methods_and_checks": ["Single points in def2-TZVPD in PySCF, on ωB97X-D3(BJ) structures (or in a few cases ωB97X-V's) that the learned potential OrbMol-v2 proposed, with harmonic thermal terms. Each is one reaction of free molecules in the gas, which was listed by rule, and the pair may react faster in another way. Against measurements on small molecules, ωB97M-V missed three of our five marks. Its reaction enthalpies are off by 7 kJ/mol on average (8%) in 27 cases with no transition metal, which passed, and by 20 (24%) in 14 with one, which missed. Its 16 rates of abstraction are off threefold on average, which passed. Its 12 other rates are off twentyfold, and their changes between like cases by 106%, which missed. The worst are its only two of transition metals: Ti(NMe2)4 with NH3 is ten million times too slow, for no known reason, and Fe(CO)4 with H2, which changes spin, 20,000 times too fast. Its 20 activation energies are off by 7 kJ/mol (42%), which missed. In that order CCSD(T), which lacks that Ti case, is off by 6%, 16%, elevenfold, eightfold and 21%. Four more cases have no calculated rate. Nearly all the rates are of silanes and germanes, and none is of Mo, W, Ru, Rh or Ir, nor of an exchange between centres, a silylation, an addition to an oxo or a transfer of O."], "members": [{"member": "AlCl3 + GeH3 → AlCl2 + GeH3Cl", "ωB97M-V": 67.0, "PW6B95-D3(BJ)": 45.0, "PBE0-D3(BJ)": 37.0, "r²SCAN-D4": 42.9}, {"member": "BCl3 + GeH3 → BCl2 + GeH3Cl", "ωB97M-V": 99.2, "PW6B95-D3(BJ)": 82.9, "PBE0-D3(BJ)": 76.4, "r²SCAN-D4": 73.9}, {"member": "CuCl + GeH3 → Cu + GeH3Cl", "note": "Its own record has doubts.", "ωB97M-V": -28.3, "PW6B95-D3(BJ)": -49.1, "PBE0-D3(BJ)": -50.2, "r²SCAN-D4": -65.5}, {"member": "GeCl4 + GeH3 → GeCl3 + GeH3Cl", "ωB97M-V": 35.0, "PW6B95-D3(BJ)": 12.5, "PBE0-D3(BJ)": 11.5, "r²SCAN-D4": 7.3}, {"member": "HfCl4 + GeH3 → HfCl3 + GeH3Cl", "note": "Its own record has doubts.", "ωB97M-V": 64.0, "PW6B95-D3(BJ)": 64.0, "PBE0-D3(BJ)": 63.3, "r²SCAN-D4": 72.9}, {"member": "InCl3 + GeH3 → InCl2 + GeH3Cl", "note": "Its own record has doubts.", "ωB97M-V": -4.1, "PW6B95-D3(BJ)": -18.1, "PBE0-D3(BJ)": -19.1, "r²SCAN-D4": -20.3}, {"member": "MoCl4 + GeH3 → MoCl3 + GeH3Cl (MoCl4 as a triplet) (MoCl3 as a quartet)", "note": "Its own record has doubts.", "ωB97M-V": -30.7, "PW6B95-D3(BJ)": -30.7, "PBE0-D3(BJ)": -27.8, "r²SCAN-D4": -14.1}, {"member": "MoO2Cl2 + GeH3 → MoO2Cl + GeH3Cl", "note": "Its own record has doubts.", "ωB97M-V": -14.6, "PW6B95-D3(BJ)": -21.4, "PBE0-D3(BJ)": -18.4, "r²SCAN-D4": -8.7}, {"member": "NiCl2 + GeH3 → NiCl + GeH3Cl (NiCl2 as a triplet)", "note": "Its own record has doubts.", "ωB97M-V": -148.4, "PW6B95-D3(BJ)": -155.5, "PBE0-D3(BJ)": -150.9, "r²SCAN-D4": -156.3}, {"member": "PtCl2(CO)2 + GeH3 → PtCl(CO)2 + GeH3Cl", "note": "Its own record has doubts.", "ωB97M-V": -29.1, "PW6B95-D3(BJ)": -38.5, "PBE0-D3(BJ)": -34.3, "r²SCAN-D4": -32.2}, {"member": "RhCl(CO)2 + GeH3 → Rh(CO)2 + GeH3Cl", "note": "Its own record has doubts.", "ωB97M-V": -84.8, "PW6B95-D3(BJ)": -91.3, "PBE0-D3(BJ)": -89.0, "r²SCAN-D4": -85.0}, {"member": "RhCl3 + GeH3 → RhCl2 + GeH3Cl (RhCl2 as a quartet)", "note": "Its own record has doubts.", "ωB97M-V": -227.1, "PW6B95-D3(BJ)": -225.5, "PBE0-D3(BJ)": -223.4, "r²SCAN-D4": -208.6}, {"member": "RuCl4 + GeH3 → RuCl3 + GeH3Cl (RuCl3 as a quartet)", "note": "Its own record has doubts.", "ωB97M-V": -176.7, "PW6B95-D3(BJ)": -177.6, "PBE0-D3(BJ)": -183.9, "r²SCAN-D4": -181.6}, {"member": "ScCl3 + GeH3 → ScCl2 + GeH3Cl", "note": "Its own record has doubts.", "ωB97M-V": 5.6, "PW6B95-D3(BJ)": 1.4, "PBE0-D3(BJ)": 0.5, "r²SCAN-D4": 9.1}, {"member": "SiCl(CH3)3 + GeH3 → Si(CH3)3 + GeH3Cl", "ωB97M-V": 118.0, "PW6B95-D3(BJ)": 99.3, "PBE0-D3(BJ)": 97.7, "r²SCAN-D4": 100.7}, {"member": "SiCl4 + GeH3 → SiCl3 + GeH3Cl", "ωB97M-V": 90.1, "PW6B95-D3(BJ)": 67.5, "PBE0-D3(BJ)": 63.5, "r²SCAN-D4": 60.7}, {"member": "SiH2Cl2 + GeH3 → SiH2Cl + GeH3Cl", "ωB97M-V": 98.0, "PW6B95-D3(BJ)": 77.1, "PBE0-D3(BJ)": 73.2, "r²SCAN-D4": 76.5}, {"member": "SiHCl3 + GeH3 → SiHCl2 + GeH3Cl", "ωB97M-V": 96.9, "PW6B95-D3(BJ)": 74.8, "PBE0-D3(BJ)": 70.3, "r²SCAN-D4": 67.8}, {"member": "SnCl2 + GeH3 → SnCl + GeH3Cl", "note": "Its own record has doubts.", "ωB97M-V": -6.6, "PW6B95-D3(BJ)": -16.8, "PBE0-D3(BJ)": -20.4, "r²SCAN-D4": -17.7}, {"member": "SnCl4 + GeH3 → SnCl3 + GeH3Cl", "ωB97M-V": 16.8, "PW6B95-D3(BJ)": -6.5, "PBE0-D3(BJ)": -6.9, "r²SCAN-D4": -11.2}, {"member": "Ta(CH3)3Cl2 + GeH3 → Ta(CH3)3Cl + GeH3Cl", "note": "Its own record has doubts.", "ωB97M-V": 16.2, "PW6B95-D3(BJ)": 16.7, "PBE0-D3(BJ)": 19.9, "r²SCAN-D4": 35.2}, {"member": "TaCl5 + GeH3 → TaCl4 + GeH3Cl", "note": "Its own record has doubts.", "ωB97M-V": -25.5, "PW6B95-D3(BJ)": -37.4, "PBE0-D3(BJ)": -34.6, "r²SCAN-D4": -27.3}, {"member": "TiCpCl3 + GeH3 → TiCpCl2 + GeH3Cl (Cp is cyclopentadienyl, C5H5)", "ωB97M-V": 6.2, "PW6B95-D3(BJ)": -9.0, "PBE0-D3(BJ)": -9.1, "r²SCAN-D4": -9.2}, {"member": "WO2Cl2 + GeH3 → WO2Cl + GeH3Cl", "note": "Its own record has doubts.", "ωB97M-V": 10.5, "PW6B95-D3(BJ)": 5.5, "PBE0-D3(BJ)": 7.1, "r²SCAN-D4": 16.9}, {"member": "ZrCl4 + GeH3 → ZrCl3 + GeH3Cl", "ωB97M-V": 42.6, "PW6B95-D3(BJ)": 38.6, "PBE0-D3(BJ)": 38.3, "r²SCAN-D4": 50.0}], "agreement": {"margin": 4.0, "all methods": {"on_each_member's_sign": {"agree": 22, "disagree": 2, "too_close_to_tell": 1}, "on_each_pair's_order": {"agree": 269, "disagree": 11, "too_close_to_tell": 20}}, "PW6B95-D3(BJ) against ωB97M-V": {"on_each_member's_sign": {"agree": 22, "disagree": 2, "too_close_to_tell": 1}, "on_each_pair's_order": {"agree": 281, "disagree": 4, "too_close_to_tell": 15}, "mean_difference": -11.3, "mean_absolute_difference_as_percent_of_the_mean_size": 18.6, "mean_absolute_difference_in_changes_between_members_as_percent_of_their_mean_size": 10.7}, "PBE0-D3(BJ) against ωB97M-V": {"on_each_member's_sign": {"agree": 22, "disagree": 2, "too_close_to_tell": 1}, "on_each_pair's_order": {"agree": 279, "disagree": 4, "too_close_to_tell": 17}, "mean_difference": -12.0, "mean_absolute_difference_as_percent_of_the_mean_size": 20.8, "mean_absolute_difference_in_changes_between_members_as_percent_of_their_mean_size": 13.3}, "r²SCAN-D4 against ωB97M-V": {"on_each_member's_sign": {"agree": 23, "disagree": 2}, "on_each_pair's_order": {"agree": 269, "disagree": 11, "too_close_to_tell": 20}, "mean_difference": -8.56, "mean_absolute_difference_as_percent_of_the_mean_size": 25.1, "mean_absolute_difference_in_changes_between_members_as_percent_of_their_mean_size": 20.8}}}]}